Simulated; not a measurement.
{"subject": "Diffusion of S along the coincidence interface of Cu(111) with two sheets of 2H-MoS2", "series": ["Solutes and the host's own atoms diffusing along the coincidence interface of Cu(111) with two sheets of 2H-MoS2, in which the moving element changes", "Diffusion of S along interfaces of Cu (fcc), in which the liner or cap changes"], "method": "Plane-wave PAW r²SCAN+rVV10, at a cutoff of 450 eV, with no spin–orbit coupling, zero-point energy, tunnelling or entropy. The periodic cell has 186 sites and one defect, 11.0 Å from its images. Its size is fixed, as are the atoms at its second interface, 12.5 Å away through the Cu and 11.8 Å on the other side. The sheets were kept from sliding as a whole. The perfect crystal's cell has 108 sites, and meshes that are about as dense. A learned potential proposed the defect's forms and the hops between them, some of several atoms at once, from 4.5 Å into the Cu, where heights are negative, to 1.0 Å beyond the interface. The guest wasn't tried on the sites of the MoS2 or inside that, where it may lie lower. An optimiser of ours then relaxed on r²SCAN+rVV10's forces the forms that might be lowest, and the forms and saddles of the lowest routes, aiming at 0.03 eV/Å, on 4 k-points and with a Gaussian smearing of 0.25 eV. Those runs had no spin. It passed by those of the host's hops that the potential, corrected by the case's DFT results, put about 0.3 eV or more under their route's top. Hops in which atoms pass from site to site in a ring round the cell were left out. Each relaxed hop was traced from end to end, in steps that move no atom by more than about 1 Å, so a short one may have no points but its ends and its top. No frequencies were calculated. Each energy is a single point on 24 k-points, with a search for lower electronic states, extrapolated from a smearing of 0.15 eV. There the program solves a few k-points and interpolates to the rest, and the search's trials take a coarser mesh. The other methods are such single points on r²SCAN+rVV10's deciding structures, on 24 k-points, scaled to their own volume of Cu: rev-vdW-DF2 (360 eV, lengths × 1.0138) and RPBE+D4 (360 eV, lengths × 0.998). Lengths, charges and moments are r²SCAN+rVV10's. A route is a chain of hops that carries S on without end, at least partly along the named direction, and its migration barrier is its highest point over that defect's lowest form. A guest and its vacancy or extra atom travel together, within about half the cell's width, so routes on which they part are left out. Each activation energy counts from the lowest state in its own cell, so where the interface binds the mover it can have a higher one than the crystal and still carry more. An activation energy adds the cost of forming that defect from the lowest state of S in the same cell, with the host's atoms taken from or given to the perfect crystal.", "known_errors": "In random cases without a gap, a second search, twice as hard and on another potential, changed the easiest direction's value by 0.03 eV on average (2% of the mean value), and by over 0.1 eV in 4 of 32, and the other direction's by 0.02 eV on average (1% of the mean value), and by over 0.1 eV in 3 of 32. In tests, mostly of metals' grain boundaries, a new search in a cell of about twice the area changed the easiest direction's value by 0.15 eV on average (8% of the mean value), and by over 0.1 eV in 7 of 12, and the other direction's by 0.13 eV on average (6% of the mean value), and by over 0.1 eV in 3 of 11. One ordered boundary or interface at 0 K isn't a real one, which is more disordered and has many routes.", "lab_check": "This sort missed its lab check, of activation energies along wires' interfaces. Differences between liners or caps were off by 0.39 eV, or 128% of their measured size. Real liners and caps are often amorphous, and ours are crystals.", "clean_interface": {"method": "r²SCAN+rVV10", "surface_cells_of_wire_and_partner": [19, 12], "angle_between_their_shortest_lattice_vectors_deg": 6.6, "wire_strain_percent": 0, "partner_principal_strains_percent": [-0.2, -0.2], "wire_thickness_A": 12.5, "partner_thickness_A": 11.7, "wire_atoms_in_a_full_layer": 19, "wire_atoms_added_at_the_interface": 0, "wires_outer_layers": [{"atoms": 19, "spacing_from_the_partners_first_layer_A": 2.32}], "pairs_across_the_interface": {"Cu-Mo": {"shortest_A": 3.98}, "Cu-S": {"shortest_A": 2.3, "within_2.84_A": {"pairs_per_nm2": 17.3, "mean_A": 2.55}}}, "work_of_separation_J_m2": 1.04, "work_of_parting_one_layer_within_the_wire_J_m2": 3.53, "found_by": "learned potentials' searches over translations and the number of the wire's atoms, with the lowest forms relaxed in r²SCAN+rVV10. The orientation and termination were chosen, and the interface was kept sharp."}, "in_the_perfect_crystal": [{"defect": "S on a site", "searched": {"PET-MAD": {"starts": 5, "forms": 1}, "r²SCAN+rVV10": {"forms": 1}}, "forms": [{"form": "A", "S": {"neighbours_A": {"Cu": [2.54, 2.54, 2.55, 2.55, 2.55, 2.55, 2.55, 2.55, 2.55, 2.55, 2.55, 2.55]}, "next_atom_beyond_those_A": 3.58, "Voronoi_volume_A3": 11.7, "from_the_nearest_Cu_site_A": 0.0, "Bader_charge_e": -0.74}, "over_the_lowest_form_eV": {"r²SCAN+rVV10": 0.0}}], "lowest_form_over_the_lowest_state_of_S_here_eV": {"r²SCAN+rVV10": 0.0, "rev-vdW-DF2": 0.0, "RPBE+D4": 0.0}}, {"defect": "S in place of Cu, with one Cu vacancy", "searched": {"PET-MAD": {"starts": 20, "forms": 5, "paths": 9}, "r²SCAN+rVV10": {"forms": 1, "paths": 2}}, "forms": [{"form": "A", "S": {"neighbours_A": {"Cu": [2.4, 2.4, 2.41, 2.41, 2.54, 2.56, 2.68, 2.68, 2.69, 2.69, 2.78]}, "next_atom_beyond_those_A": 3.39, "Voronoi_volume_A3": 12.8, "from_the_nearest_Cu_site_A": 0.26, "Bader_charge_e": -0.73}, "emptiest_Cu_site_before_it_was_emptied": {"neighbours_A": {"Cu": [2.52, 2.52, 2.52, 2.52, 2.52, 2.52, 2.52, 2.52, 2.52, 2.52, 2.52, 2.52]}, "next_atom_beyond_those_A": 3.56, "Voronoi_volume_A3": 11.3}, "nearest_atom_to_that_site_now_A": 2.25, "S_to_that_A": 2.25, "over_the_lowest_form_eV": {"r²SCAN+rVV10": 0.0}}], "lowest_form_over_the_lowest_state_of_S_here_eV": {"r²SCAN+rVV10": 0.83, "rev-vdW-DF2": 0.75, "RPBE+D4": 1.32}, "main_hops": [{"hop": 1, "between_forms": ["A", "A"], "atoms_that_move_A": [["S", 1.99]], "S_at_the_top": {"neighbours_A": {"Cu": [2.25, 2.25, 2.28, 2.28]}, "next_atom_beyond_those_A": 2.72, "Voronoi_volume_A3": 14.2, "Bader_charge_e": -0.7}, "top_over_its_two_ends_eV": {"r²SCAN+rVV10": [0.22, 0.22]}, "top_over_the_lowest_form_eV": {"r²SCAN+rVV10": 0.22}}, {"hop": 2, "between_forms": ["A", "A"], "atoms_that_move_A": [["Cu", 2.49]], "Cu_at_the_top": {"neighbours_A": {"S": [2.25], "Cu": [2.33, 2.35, 2.35, 2.73, 2.73, 2.73, 2.75]}, "next_atom_beyond_those_A": 3.27, "Voronoi_volume_A3": 14.3, "Bader_charge_e": 0.2}, "top_over_its_two_ends_eV": {"r²SCAN+rVV10": [0.77, 0.77]}, "top_over_the_lowest_form_eV": {"r²SCAN+rVV10": 0.77}}], "lowest_route_in_any_direction": {"hops_in_a_repeat": 4, "repeat_A": 2.52, "highest_hop": 2, "migration_barrier_eV": {"r²SCAN+rVV10": 0.77, "rev-vdW-DF2": 0.69, "RPBE+D4": 0.75}}}, {"defect": "S as an interstitial, or on a site beside an interstitial Cu atom", "not_calculated": "The learned potential put this defect's forms, and any routes that it found, over 1 eV above another's."}], "at_the_interface": [{"defect": "S on a site", "searched": {"PET-MAD": {"starts": 30, "forms": 14}, "r²SCAN+rVV10": {"forms": 4}}, "forms": [{"form": "A", "S": {"height_A": -1.45, "neighbours_A": {"Cu": [2.37, 2.37, 2.37, 2.52, 2.52, 2.52, 2.52, 2.52, 2.52]}, "next_atom_beyond_those_A": 3.22, "Voronoi_volume_A3": 12.8, "from_the_nearest_Cu_site_A": 0.17, "Bader_charge_e": -0.78}, "over_the_lowest_form_eV": {"r²SCAN+rVV10": 0.0}}, {"form": "B", "S": {"height_A": -1.42, "neighbours_A": {"Cu": [2.36, 2.36, 2.4, 2.46, 2.5, 2.5, 2.54, 2.57, 2.64]}, "next_atom_beyond_those_A": 3.09, "Voronoi_volume_A3": 12.9, "from_the_nearest_Cu_site_A": 0.21, "Bader_charge_e": -0.77}, "over_the_lowest_form_eV": {"r²SCAN+rVV10": 0.06}}, {"form": "C", "S": {"height_A": -1.39, "neighbours_A": {"Cu": [2.36, 2.38, 2.39, 2.5, 2.51, 2.55, 2.55, 2.56, 2.57]}, "next_atom_beyond_those_A": 3.07, "Voronoi_volume_A3": 12.9, "from_the_nearest_Cu_site_A": 0.19, "Bader_charge_e": -0.77}, "over_the_lowest_form_eV": {"r²SCAN+rVV10": 0.11}}], "lowest_form_over_the_lowest_state_of_S_here_eV": {"r²SCAN+rVV10": 0.0, "rev-vdW-DF2": 0.0, "RPBE+D4": 0.0}}, {"defect": "S in place of Cu, with one Cu vacancy", "searched": {"PET-MAD": {"starts": 292, "forms": 261, "paths": 172}, "r²SCAN+rVV10": {"forms": 15, "paths": 14, "further_tops_looked_at": 4}}, "forms": [{"form": "A", "S": {"height_A": -1.45, "neighbours_A": {"Cu": [2.33, 2.34, 2.34, 2.42, 2.5, 2.51, 2.55, 2.56]}, "next_atom_beyond_those_A": 3.08, "Voronoi_volume_A3": 13.6, "from_the_nearest_Cu_site_A": 0.23, "Bader_charge_e": -0.77}, "emptiest_Cu_site_before_it_was_emptied": {"height_A": -1.28, "neighbours_A": {"Cu": [2.46, 2.46, 2.46, 2.48, 2.48, 2.48, 2.5, 2.5, 2.5]}, "next_atom_beyond_those_A": 3.04, "Voronoi_volume_A3": 12.6}, "nearest_atom_to_that_site_now_A": 2.38, "S_to_that_A": 2.57, "over_the_lowest_form_eV": {"r²SCAN+rVV10": 0.0}}, {"form": "B", "S": {"height_A": -1.46, "neighbours_A": {"Cu": [2.3, 2.35, 2.37, 2.45, 2.46, 2.47, 2.55, 2.66]}, "next_atom_beyond_those_A": 3.1, "Voronoi_volume_A3": 13.7, "from_the_nearest_Cu_site_A": 0.24, "Bader_charge_e": -0.77}, "emptiest_Cu_site_before_it_was_emptied": {"height_A": -1.21, "neighbours_A": {"Cu": [2.45, 2.47, 2.47, 2.48, 2.48, 2.52, 2.52, 2.52, 2.53]}, "next_atom_beyond_those_A": 2.79, "Voronoi_volume_A3": 12.6}, "nearest_atom_to_that_site_now_A": 2.32, "S_to_that_A": 2.48, "over_the_lowest_form_eV": {"r²SCAN+rVV10": 0.07}}, {"form": "C", "S": {"height_A": -1.42, "neighbours_A": {"Cu": [2.31, 2.35, 2.36, 2.44, 2.48, 2.49, 2.57, 2.64]}, "next_atom_beyond_those_A": 3.05, "Voronoi_volume_A3": 13.6, "from_the_nearest_Cu_site_A": 0.22, "Bader_charge_e": -0.77}, "emptiest_Cu_site_before_it_was_emptied": {"height_A": -1.21, "neighbours_A": {"Cu": [2.45, 2.47, 2.47, 2.48, 2.48, 2.52, 2.52, 2.52, 2.53]}, "next_atom_beyond_those_A": 2.79, "Voronoi_volume_A3": 12.6}, "nearest_atom_to_that_site_now_A": 2.35, "S_to_that_A": 2.46, "over_the_lowest_form_eV": {"r²SCAN+rVV10": 0.11}}, {"form": "D", "S": {"height_A": -1.43, "neighbours_A": {"Cu": [2.28, 2.31, 2.42, 2.43, 2.45, 2.52, 2.55, 2.76]}, "next_atom_beyond_those_A": 2.99, "Voronoi_volume_A3": 13.7, "from_the_nearest_Cu_site_A": 0.45, "Bader_charge_e": -0.76}, "emptiest_Cu_site_before_it_was_emptied": {"height_A": -1.21, "neighbours_A": {"Cu": [2.45, 2.47, 2.47, 2.48, 2.48, 2.52, 2.52, 2.52, 2.53]}, "next_atom_beyond_those_A": 2.79, "Voronoi_volume_A3": 12.6}, "nearest_atom_to_that_site_now_A": 2.3, "S_to_that_A": 2.63, "over_the_lowest_form_eV": {"r²SCAN+rVV10": 0.23}}, {"form": "E", "S": {"height_A": -1.4, "neighbours_A": {"Cu": [2.28, 2.36, 2.4, 2.46, 2.48, 2.52, 2.54, 2.62]}, "next_atom_beyond_those_A": 3.11, "Voronoi_volume_A3": 13.6, "from_the_nearest_Cu_site_A": 0.31, "Bader_charge_e": -0.76}, "emptiest_Cu_site_before_it_was_emptied": {"height_A": -1.15, "neighbours_A": {"Cu": [2.45, 2.48, 2.5, 2.51, 2.52, 2.52, 2.54, 2.54, 2.57], "S": [2.49]}, "next_atom_beyond_those_A": 3.21, "Voronoi_volume_A3": 12.5}, "nearest_atom_to_that_site_now_A": 2.12, "S_to_that_A": 2.37, "over_the_lowest_form_eV": {"r²SCAN+rVV10": 0.24}}, {"form": "F", "S": {"height_A": -1.44, "neighbours_A": {"Cu": [2.31, 2.33, 2.39, 2.44, 2.45, 2.56, 2.56, 2.67]}, "next_atom_beyond_those_A": 3.0, "Voronoi_volume_A3": 14.0, "from_the_nearest_Cu_site_A": 0.44, "Bader_charge_e": -0.76}, "emptiest_Cu_site_before_it_was_emptied": {"height_A": -1.1, "neighbours_A": {"S": [2.38], "Cu": [2.46, 2.51, 2.52, 2.52, 2.53, 2.54, 2.54, 2.56, 2.57]}, "next_atom_beyond_those_A": 3.35, "Voronoi_volume_A3": 12.5}, "nearest_atom_to_that_site_now_A": 2.06, "S_to_that_A": 2.58, "over_the_lowest_form_eV": {"r²SCAN+rVV10": 0.45}}], "lowest_form_over_the_lowest_state_of_S_here_eV": {"r²SCAN+rVV10": 0.12, "rev-vdW-DF2": 0.18, "RPBE+D4": 0.49}, "main_hops": [{"hop": 1, "between_forms": ["one that isn't listed", "one that isn't listed"], "atoms_that_move_A": [["Cu", 2.5]], "Cu_at_the_top": {"height_A": -1.09, "neighbours_A": {"S": [2.31, 2.52], "Cu": [2.37, 2.39, 2.64, 2.8]}, "next_atom_beyond_those_A": 3.08, "Voronoi_volume_A3": 15.9, "Bader_charge_e": 0.28}, "top_over_the_lowest_form_eV": {"r²SCAN+rVV10": 0.78}}, {"hop": 2, "between_forms": ["D", "E"], "atoms_that_move_A": [["S", 2.46]], "S_at_the_top": {"height_A": -1.48, "neighbours_A": {"Cu": [2.15, 2.23, 2.31, 2.47, 2.52]}, "next_atom_beyond_those_A": 2.88, "Voronoi_volume_A3": 15.8, "Bader_charge_e": -0.7}, "top_over_its_two_ends_eV": {"r²SCAN+rVV10": [0.55, 0.55]}, "top_over_the_lowest_form_eV": {"r²SCAN+rVV10": 0.79}}, {"hop": 3, "between_forms": ["D", "F"], "atoms_that_move_A": [["Cu", 2.46]], "Cu_at_the_top": {"height_A": -1.07, "neighbours_A": {"S": [2.3, 2.38], "Cu": [2.31, 2.4]}, "next_atom_beyond_those_A": 2.67, "Voronoi_volume_A3": 15.8, "Bader_charge_e": 0.31}, "top_over_its_two_ends_eV": {"r²SCAN+rVV10": [0.59, 0.37]}, "top_over_the_lowest_form_eV": {"r²SCAN+rVV10": 0.82}}, {"hop": 4, "between_forms": ["one that isn't listed", "B"], "atoms_that_move_A": [["Cu", 2.44]], "Cu_at_the_top": {"height_A": -1.07, "neighbours_A": {"S": [2.23, 2.46], "Cu": [2.38, 2.39, 2.69, 2.86]}, "next_atom_beyond_those_A": 2.98, "Voronoi_volume_A3": 15.9, "Bader_charge_e": 0.3}, "top_over_the_lowest_form_eV": {"r²SCAN+rVV10": 0.82}}], "lowest_route_along_[-101]": {"hops_in_a_repeat": 28, "repeat_A": {"[-101]": 10.07, "[1-21]": 4.36}, "highest_hop": 4, "migration_barrier_eV": {"r²SCAN+rVV10": 0.82, "rev-vdW-DF2": 0.72, "RPBE+D4": 0.82}}, "lowest_route_along_[1-21]": {"hops_in_a_repeat": 28, "repeat_A": {"[-101]": 10.07, "[1-21]": 4.36}, "highest_hop": 4, "migration_barrier_eV": {"r²SCAN+rVV10": 0.82, "rev-vdW-DF2": 0.72, "RPBE+D4": 0.82}}}, {"defect": "S as an interstitial, or on a site beside an interstitial Cu atom", "not_calculated": "The learned potential put this defect's forms, and any routes that it found, over 1 eV above another's."}], "result": {"in the perfect crystal": {"carried_in_r²SCAN+rVV10_by": "S in place of Cu, with one Cu vacancy", "activation_energy_eV": {"r²SCAN+rVV10": 1.59, "rev-vdW-DF2": 1.43, "RPBE+D4": 2.06}}, "along [-101]": {"carried_in_r²SCAN+rVV10_by": "S in place of Cu, with one Cu vacancy", "activation_energy_eV": {"r²SCAN+rVV10": 0.95, "rev-vdW-DF2": 0.9, "RPBE+D4": 1.32}}, "along [1-21]": {"carried_in_r²SCAN+rVV10_by": "S in place of Cu, with one Cu vacancy", "activation_energy_eV": {"r²SCAN+rVV10": 0.95, "rev-vdW-DF2": 0.9, "RPBE+D4": 1.32}}, "segregation_energy_eV_negative_if_bound": {"r²SCAN+rVV10": -1.02, "rev-vdW-DF2": -0.87, "RPBE+D4": -0.91}, "easiest_top_over_the_lowest_state_in_the_perfect_crystal_eV": {"r²SCAN+rVV10": -0.08, "rev-vdW-DF2": 0.03, "RPBE+D4": 0.41}, "easiest_direction_less_the_perfect_crystal_eV": {"r²SCAN+rVV10": -0.65, "rev-vdW-DF2": -0.53, "RPBE+D4": -0.74}, "agreement": "The methods agree on the sign. In r²SCAN+rVV10, rev-vdW-DF2 and RPBE+D4 the activation energy is lower along the interface. They span 0.21 eV, or 28% of the largest.", "with_the_segregation_energy_counted": {"about": "That difference plus the segregation energy is the change in the activation energy of the flux of S, while it's dilute and in equilibrium with the perfect crystal. A strongly bound one soon fills its sites, and then gains less.", "easiest_direction_less_the_perfect_crystal_eV": {"r²SCAN+rVV10": -1.67, "rev-vdW-DF2": -1.4, "RPBE+D4": -1.66}, "agreement": "The methods agree on the sign. In r²SCAN+rVV10, rev-vdW-DF2 and RPBE+D4 that flux has a lower activation energy along the interface. They span 0.27 eV, or 16% of the largest."}, "log10_rates": {"about": "The common logarithm of (kT/h) exp(−E/kT), per second, with that activation energy as E. The prefactor is assumed, and entropies and correlation are left out, so it may be off by a few powers of ten.", "at_100_C": {"easiest direction": {"r²SCAN+rVV10": 0.1, "rev-vdW-DF2": 0.7, "RPBE+D4": -4.9, "spread": 5.6}, "perfect crystal": {"r²SCAN+rVV10": -8.6, "rev-vdW-DF2": -6.4, "RPBE+D4": -14.9, "spread": 8.5}}, "at_400_C": {"easiest direction": {"r²SCAN+rVV10": 6.0, "rev-vdW-DF2": 6.4, "RPBE+D4": 3.3, "spread": 3.1}, "perfect crystal": {"r²SCAN+rVV10": 1.2, "rev-vdW-DF2": 2.4, "RPBE+D4": -2.3, "spread": 4.7}}}}, "structures": {"of": "S in place of Cu, with one Cu vacancy, at the interface, relaxed in r²SCAN+rVV10", "cell_A": [[-10.0695, 4.3602, 0.0], [1.2587, -10.9005, 0.0], [0.0, 0.0, 24.2559]], "interface_at_z_A": 12.13, "symbols": "S S S S S S S S S S S S Cu Cu Cu Cu Cu Cu Cu Cu Cu Cu Cu Cu Cu Cu Cu Cu Cu Cu Cu S S S S S S S S S S S S Mo Mo Mo Mo Mo Mo Mo Mo Mo Mo Mo Mo S S S S S S S S S S S S S S S S S S S S S S S S Mo Mo Mo Mo Mo Mo Mo Mo Mo Mo Mo Mo Cu Cu Cu Cu Cu Cu Cu Cu Cu Cu Cu Cu Cu Cu Cu Cu Cu Cu Cu Cu Cu Cu Cu Cu Cu Cu Cu Cu Cu Cu Cu Cu Cu Cu Cu Cu Cu Cu Cu Cu Cu Cu Cu Cu Cu Cu Cu Cu Cu Cu Cu Cu Cu Cu Cu Cu Cu Cu Cu Cu Cu Cu Cu Cu Cu Cu Cu Cu Cu Cu Cu Cu Cu Cu Cu Cu Cu Cu Cu Cu Cu Cu Cu Cu Cu Cu Cu Cu Cu Cu Cu Cu Cu S", "lowest_form_A": [[8.03, 0.02, 22.65], [7.43, 5.4, 22.65], [6.18, 2.54, 22.6], [4.92, -0.33, 22.66], [6.81, -2.91, 22.71], [4.33, 5.06, 22.66], [3.08, 2.19, 22.65], [2.4, 7.62, 22.72], [1.15, 4.72, 22.71], [-0.12, 1.81, 22.71], [1.77, -0.74, 22.71], [-0.78, 7.24, 22.66], [6.22, -1.84, 0.75], [4.94, 0.29, 0.67], [3.61, 2.48, 0.67], [9.93, -3.97, 0.81], [8.74, -1.82, 0.81], [7.51, 0.34, 0.67], [6.18, 2.54, 0.63], [4.85, 4.73, 0.67], [3.63, 6.9, 0.78], [2.38, 0.31, 0.76], [1.13, 2.5, 0.81], [-0.06, 4.72, 0.76], [8.74, 2.59, 0.67], [7.41, 4.79, 0.67], [6.15, 6.94, 0.76], [2.37, 4.69, 0.75], [1.16, 6.92, 0.78], [-0.12, 9.12, 0.75], [2.41, 9.05, 0.78], [8.26, -1.8, 13.23], [7.63, 3.6, 13.35], [6.38, 0.76, 13.33], [5.12, -2.15, 13.22], [5.78, 6.13, 13.28], [4.54, 3.27, 13.34], [3.28, 0.43, 13.31], [2.63, 5.8, 13.22], [1.38, 2.92, 13.25], [0.1, -0.04, 13.25], [0.67, 8.29, 13.3], [-0.58, 5.45, 13.3], [8.06, -0.01, 14.88], [7.45, 5.45, 14.88], [6.18, 2.54, 14.94], [4.93, -0.35, 14.87], [6.81, -2.91, 14.82], [4.3, 5.09, 14.87], [3.04, 2.2, 14.89], [2.4, 7.62, 14.82], [1.14, 4.73, 14.84], [-0.11, 1.82, 14.82], [1.78, -0.73, 14.84], [-0.76, 7.25, 14.9], [8.28, -1.85, 16.39], [7.66, 3.65, 16.48], [6.39, 0.7, 16.46], [5.13, -2.2, 16.39], [5.76, 6.2, 16.41], [4.48, 3.3, 16.46], [3.24, 0.36, 16.42], [2.6, 5.83, 16.4], [1.33, 2.92, 16.4], [0.12, 0.02, 16.4], [0.75, 8.36, 16.41], [-0.52, 5.42, 16.44], [8.08, -0.02, 19.52], [7.45, 5.46, 19.52], [6.18, 2.54, 19.47], [4.9, -0.39, 19.52], [6.8, -2.9, 19.55], [4.29, 5.11, 19.52], [3.01, 2.17, 19.52], [2.4, 7.62, 19.56], [1.16, 4.71, 19.55], [-0.11, 1.81, 19.56], [1.76, -0.74, 19.55], [-0.72, 7.25, 19.52], [8.27, -1.82, 21.11], [7.65, 3.62, 21.04], [6.38, 0.72, 21.04], [5.12, -2.18, 21.11], [5.76, 6.17, 21.09], [4.51, 3.27, 21.04], [3.24, 0.36, 21.09], [2.62, 5.81, 21.11], [1.36, 2.9, 21.11], [0.1, -0.01, 21.11], [0.72, 8.34, 21.11], [-0.53, 5.44, 21.09], [7.45, -2.53, 2.81], [6.2, -0.35, 2.73], [4.93, 1.81, 2.69], [1.13, -0.35, 2.81], [-0.12, 1.82, 2.85], [8.71, -0.34, 2.79], [7.45, 1.83, 2.7], [6.17, 4.0, 2.7], [4.92, 6.17, 2.77], [3.68, -0.36, 2.76], [2.41, 1.8, 2.78], [1.14, 3.99, 2.82], [-0.12, 6.19, 2.77], [8.68, 4.01, 2.73], [7.42, 6.18, 2.78], [3.66, 3.97, 2.74], [2.4, 6.16, 2.79], [1.14, 8.37, 2.79], [3.68, 8.36, 2.79], [4.93, -1.07, 4.8], [3.69, 1.11, 4.8], [2.42, 3.27, 4.83], [8.69, -3.27, 4.85], [7.44, -1.06, 4.83], [6.19, 1.11, 4.79], [4.94, 3.27, 4.8], [3.67, 5.44, 4.82], [2.41, 7.63, 4.81], [1.15, 1.1, 4.84], [-0.12, 3.29, 4.86], [8.69, 1.11, 4.82], [7.44, 3.28, 4.8], [6.18, 5.44, 4.82], [4.92, 7.63, 4.83], [1.14, 5.46, 4.84], [-0.13, 7.64, 4.81], [8.69, 5.45, 4.82], [1.15, 9.82, 4.82], [6.18, -1.79, 6.86], [4.94, 0.39, 6.88], [3.69, 2.56, 6.89], [9.95, -3.98, 6.87], [8.68, -1.79, 6.88], [7.43, 0.4, 6.9], [6.19, 2.56, 6.91], [4.93, 4.72, 6.9], [3.67, 6.91, 6.86], [2.42, 0.39, 6.85], [1.15, 2.56, 6.88], [-0.12, 4.75, 6.89], [8.69, 2.56, 6.9], [7.44, 4.72, 6.9], [6.17, 6.9, 6.89], [2.42, 4.73, 6.88], [1.14, 6.92, 6.87], [-0.12, 9.09, 6.85], [2.41, 9.1, 6.84], [7.42, -2.52, 8.91], [6.18, -0.35, 8.97], [4.94, 1.84, 9.0], [1.13, -0.33, 8.84], [-0.12, 1.85, 8.9], [8.69, -0.32, 8.94], [7.45, 1.84, 9.0], [6.18, 4.01, 9.01], [4.9, 6.18, 8.94], [3.71, -0.33, 8.88], [2.43, 1.87, 8.91], [1.15, 4.04, 8.92], [-0.1, 6.23, 8.95], [8.69, 4.01, 8.96], [7.42, 6.18, 8.94], [3.66, 4.03, 8.98], [2.41, 6.22, 8.92], [1.18, 8.35, 8.88], [3.68, 8.35, 8.88], [8.68, -3.22, 10.9], [7.47, -1.08, 10.98], [6.23, 1.08, 11.06], [1.14, 1.11, 10.89], [-0.1, 3.29, 10.91], [8.79, 1.17, 11.03], [7.47, 3.34, 11.06], [6.12, 5.52, 11.02], [4.92, -1.16, 10.98], [3.68, 1.06, 11.02], [2.36, 3.27, 10.98], [1.17, 5.51, 10.93], [0.0, 7.74, 11.01], [8.66, 5.54, 10.99], [4.88, 3.27, 11.06], [3.58, 5.51, 10.99], [4.87, 7.65, 10.9], [1.13, 9.85, 10.67]], "top_of_the_easiest_route_A": [[8.03, 0.02, 22.65], [7.43, 5.4, 22.65], [6.18, 2.54, 22.6], [4.92, -0.33, 22.66], [6.81, -2.91, 22.71], [4.33, 5.06, 22.66], [3.08, 2.19, 22.65], [2.4, 7.62, 22.72], [1.15, 4.72, 22.71], [-0.12, 1.81, 22.71], [1.77, -0.74, 22.71], [-0.78, 7.24, 22.66], [6.22, -1.84, 0.75], [4.94, 0.29, 0.67], [3.61, 2.48, 0.67], [9.93, -3.97, 0.81], [8.74, -1.82, 0.81], [7.51, 0.34, 0.67], [6.18, 2.54, 0.63], [4.85, 4.73, 0.67], [3.63, 6.9, 0.78], [2.38, 0.31, 0.76], [1.13, 2.5, 0.81], [-0.06, 4.72, 0.76], [8.74, 2.59, 0.67], [7.41, 4.79, 0.67], [6.15, 6.94, 0.76], [2.37, 4.69, 0.75], [1.16, 6.92, 0.78], [-0.12, 9.12, 0.75], [2.41, 9.05, 0.78], [8.26, -1.8, 13.26], [7.64, 3.59, 13.36], [6.38, 0.76, 13.33], [5.13, -2.16, 13.28], [5.79, 6.13, 13.28], [4.54, 3.25, 13.32], [3.22, 0.42, 13.31], [2.63, 5.79, 13.27], [1.36, 2.93, 13.24], [0.1, -0.06, 13.26], [0.67, 8.29, 13.34], [-0.57, 5.45, 13.32], [8.06, -0.01, 14.9], [7.45, 5.44, 14.89], [6.18, 2.54, 14.94], [4.91, -0.35, 14.88], [6.81, -2.92, 14.84], [4.3, 5.08, 14.88], [3.03, 2.19, 14.89], [2.41, 7.62, 14.86], [1.14, 4.71, 14.86], [-0.11, 1.81, 14.83], [1.78, -0.74, 14.87], [-0.76, 7.24, 14.94], [8.29, -1.85, 16.41], [7.65, 3.64, 16.49], [6.38, 0.7, 16.47], [5.14, -2.19, 16.41], [5.76, 6.18, 16.43], [4.48, 3.28, 16.46], [3.23, 0.37, 16.43], [2.62, 5.81, 16.42], [1.33, 2.9, 16.41], [0.11, 0.01, 16.42], [0.75, 8.35, 16.44], [-0.53, 5.41, 16.46], [8.09, -0.02, 19.52], [7.45, 5.46, 19.52], [6.18, 2.54, 19.48], [4.9, -0.39, 19.52], [6.81, -2.9, 19.55], [4.29, 5.11, 19.52], [3.02, 2.17, 19.52], [2.41, 7.62, 19.56], [1.16, 4.71, 19.55], [-0.11, 1.81, 19.56], [1.77, -0.74, 19.55], [-0.71, 7.25, 19.52], [8.28, -1.82, 21.11], [7.65, 3.62, 21.04], [6.38, 0.72, 21.04], [5.13, -2.18, 21.11], [5.77, 6.17, 21.09], [4.51, 3.27, 21.04], [3.24, 0.36, 21.09], [2.62, 5.81, 21.11], [1.36, 2.9, 21.11], [0.1, -0.01, 21.12], [0.73, 8.34, 21.11], [-0.53, 5.44, 21.09], [7.48, -2.53, 2.81], [6.23, -0.35, 2.73], [4.96, 1.81, 2.69], [1.16, -0.36, 2.81], [-0.09, 1.82, 2.85], [8.74, -0.34, 2.79], [7.47, 1.83, 2.7], [6.19, 4.0, 2.7], [4.94, 6.16, 2.76], [3.7, -0.36, 2.76], [2.44, 1.8, 2.78], [1.17, 3.98, 2.81], [-0.1, 6.19, 2.76], [8.7, 4.01, 2.74], [7.44, 6.18, 2.79], [3.69, 3.97, 2.73], [2.43, 6.16, 2.78], [1.16, 8.37, 2.78], [3.71, 8.36, 2.78], [4.99, -1.07, 4.8], [3.74, 1.09, 4.81], [2.47, 3.26, 4.82], [8.75, -3.27, 4.87], [7.5, -1.06, 4.83], [6.24, 1.11, 4.81], [4.99, 3.26, 4.79], [3.72, 5.44, 4.8], [2.46, 7.63, 4.79], [1.2, 1.09, 4.85], [-0.06, 3.29, 4.86], [8.74, 1.12, 4.82], [7.48, 3.28, 4.8], [6.23, 5.44, 4.82], [4.98, 7.63, 4.82], [1.19, 5.46, 4.82], [-0.08, 7.64, 4.81], [8.73, 5.45, 4.83], [1.2, 9.82, 4.82], [6.28, -1.79, 6.86], [5.02, 0.38, 6.9], [3.77, 2.54, 6.87], [10.03, -3.99, 6.91], [8.79, -1.79, 6.9], [7.53, 0.4, 6.91], [6.26, 2.55, 6.92], [5.0, 4.72, 6.88], [3.75, 6.9, 6.83], [2.5, 0.37, 6.87], [1.22, 2.56, 6.87], [-0.04, 4.75, 6.88], [8.76, 2.57, 6.9], [7.5, 4.72, 6.91], [6.26, 6.9, 6.89], [2.49, 4.71, 6.85], [1.21, 6.91, 6.83], [-0.06, 9.1, 6.86], [2.5, 9.1, 6.82], [7.57, -2.53, 8.91], [6.31, -0.35, 8.98], [5.02, 1.81, 9.03], [1.25, -0.31, 8.94], [0.04, 1.82, 8.97], [8.83, -0.34, 8.97], [7.54, 1.85, 9.02], [6.25, 3.99, 9.02], [5.02, 6.17, 8.9], [3.8, -0.32, 8.91], [2.52, 1.87, 8.88], [1.24, 4.02, 8.89], [-0.03, 6.22, 8.94], [8.77, 4.04, 8.98], [7.53, 6.18, 8.97], [3.77, 3.99, 8.93], [2.51, 6.17, 8.84], [1.24, 8.34, 8.8], [3.81, 8.36, 8.83], [8.83, -3.23, 10.93], [7.62, -1.1, 10.99], [6.35, 1.07, 11.06], [2.37, 0.92, 11.06], [0.07, 3.26, 10.96], [8.9, 1.14, 11.05], [7.57, 3.35, 11.08], [6.26, 5.5, 11.03], [5.11, -1.13, 10.98], [2.48, 3.3, 10.92], [1.28, 5.49, 10.9], [0.04, 7.71, 11.0], [8.85, 5.61, 11.04], [4.97, 3.25, 11.05], [3.74, 5.46, 10.93], [2.58, 7.58, 10.83], [5.04, 7.63, 10.87], [1.45, 9.63, 10.71]]}, "run_times": ["r²SCAN+rVV10 stresses of the perfect crystal, for its lattice, in the DFT code (1 atoms): 5 s on 16 vCPUs (AMD EPYC).", "search for forms and paths on the learned potential PET-MAD, 14 runs (107 to 186 atoms): 2 to 2,432 s each on 8 vCPUs (AMD EPYC, Intel Xeon).", "search for forms and paths on the learned potential PET-MAD, 2 runs (185 to 187 atoms): 3,061 to 4,902 s each on 16 vCPUs (Intel Xeon).", "force constants on the learned potential PET-MAD, from which DFT's optimiser starts, 9 runs (185 to 186 atoms): 103 to 373 s each on 8 vCPUs (AMD EPYC, Intel Xeon).", "r²SCAN+rVV10 relaxations of forms, paths and saddles in the DFT code, 12 runs (185 to 186 atoms): 9 to 140 s each on one H100.", "r²SCAN+rVV10 single point, with a search for lower electronic states, in the DFT code, 16 runs (107 to 186 atoms): 33 to 58 s each on one H100.", "rev-vdW-DF2 stresses of the perfect crystal, for its lattice, in the DFT code (1 atoms): 6 s on 16 vCPUs (AMD EPYC).", "rev-vdW-DF2 single point, with a search for lower electronic states, in the DFT code, 5 runs (185 to 186 atoms): 30 to 41 s each on one H100.", "RPBE+D4 stresses of the perfect crystal, for its lattice, in the DFT code (1 atoms): 6 s on 16 vCPUs (AMD EPYC).", "RPBE+D4 single point, with a search for lower electronic states, in the DFT code, 5 runs (185 to 186 atoms): 28 to 33 s each on one H100.", "r²SCAN+rVV10 single point, with a search for lower electronic states, in the DFT code, 2 runs (108 to 186 atoms): 34 to 58 s each on one H200.", "rev-vdW-DF2 single point, with a search for lower electronic states, in the DFT code (186 atoms): 30 s on one H200.", "RPBE+D4 single point, with a search for lower electronic states, in the DFT code (186 atoms): 29 s on one H200.", "r²SCAN+rVV10 relaxations of forms, paths and saddles in the DFT code, 4 runs (107 to 108 atoms): 211 to 337 s each on 8 vCPUs (AMD EPYC 9755).", "r²SCAN+rVV10 single point, with a search for lower electronic states, in the DFT code (108 atoms): 430 s on 16 vCPUs (AMD EPYC).", "rev-vdW-DF2 single point, with a search for lower electronic states, in the DFT code, 4 runs (107 to 108 atoms): 475 to 593 s each on 8 vCPUs (AMD EPYC, AMD EPYC 9755).", "RPBE+D4 single point, with a search for lower electronic states, in the DFT code, 4 runs (107 to 108 atoms): 368 to 601 s each on 8 vCPUs (AMD EPYC, AMD EPYC 9755, Intel Xeon)."]}